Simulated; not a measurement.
{"title": "Ordered monolayers of R–C≡CH (R = 1H,1H,2H,2H-perfluorodecyl) on Ge(100)-(2×1), with one H on each dimer atom", "method": "Plane-wave PAW DFT in VASP 6.6.1, at 0 K with no vibrations. rev-vdW-DF2 relaxed the structures, and r²SCAN+rVV10, optB88-vdW and BEEF-vdW are single points on those. The three vdW-DFs use VASP's recommended PAW datasets at 500 eV, and r²SCAN+rVV10 harder ones at 600 eV. The single points have real-space projectors, a dipole correction and on a metal a finer mesh of k-points than the relaxations. Smearing is Gaussian, of 0.15 eV on a metal and otherwise 0.03, and energies are extrapolated to none. At each density, rigid molecules with extended chains were packed from random starts, the learned potential PET-MAD-S with D3 relaxed and varied the best of those, and DFT relaxed the lowest few. The free molecule is the lowest of up to four conformers, with its chain extended.", "known_errors": "This kind of calculation missed our marks against measured monolayers, each of which was compared at its measured density, or else at the one with the lowest energy per molecule. For 33 layers the change of work function was off by 0.5 to 0.6 eV (69 to 87%, by the functional), mostly too negative, which is about as poor as guessing one value. Only 8 of those were measured from a clean face, and there rev-vdW-DF2 was off by 0.4 eV (56%). The tilts of 22 were off by 23° (109%), mostly too large. The thicknesses of 13 were off by 18%, and the densities of 18 by 19%, both mostly too small. The energies are unchecked. A second, harder search of 55 random layers found a packing over 0.1 eV lower for 3 of them, by up to 0.3 eV (16%). It moved their changes of work function, which depend strongly on the packing, by about 0.14 eV (12%) on average, and by up to 1.6 eV. Finer k-points moved 16 layers' energies by at most 0.02 eV (0.3% on average). The layer is a perfect crystal with at most three molecules in its cell, on a flat face. So small a cell can space the heads unevenly, which overstates a layer's crowding. A real layer has disordered chains, domains and pinholes, and may rebuild the face, as thiolates do on Cu, Ag and Au by binding adatoms. The search started from the stated form of the head, with acidic protons free to move, so another form may be lower. No barrier to forming the layer, or to its falling apart, was calculated. The energies leave out the entropy that a gas loses on binding, and any solvent, so they don't by themselves say which density forms. ", "face": {"name": "Ge(100)-(2×1), with one H on each dimer atom", "made": "The slab was cut from the bulk crystal, with 7 atomic layers and an H-capped back. The lowest 2 layers and their H are held. It keeps the lattice constants of r²SCAN+rVV10, and was relaxed again in each layer's own cell."}, "molecule": {"formula": "C₁₂H₅F₁₇", "smiles": "C#CCCC(F)(F)C(F)(F)C(F)(F)C(F)(F)C(F)(F)C(F)(F)C(F)(F)C(F)(F)F", "R": "1H,1H,2H,2H-perfluorodecyl"}, "equation": "Ge–H* + R–C≡CH → Ge–CH=CHR*", "notation": "* marks what is on the face, and a negative energy is downhill from the clean face and the gas. A tilt is from the face's normal, and the thickness runs from the clean face's highest atom to each molecule's highest, both other than H, and is averaged over the cell's molecules. The change of work function is that of the vacuum level over the face, against that under the slab. It leaves out band bending.", "layers": [{"molecules_per_nm²": 3.13, "area_per_molecule_Å²": 32.0, "molecules_in_the_cell": 2, "k_points": "2×2", "energy_of_the_equation_per_molecule_eV": {"rev-vdW-DF2": -2.52, "r²SCAN+rVV10": -2.8, "optB88-vdW": -3.03, "BEEF-vdW": -2.61}, "energy_per_area_in_rev-vdW-DF2_eV_per_nm²": -7.9, "change_of_work_function_eV": {"rev-vdW-DF2": 0.85, "r²SCAN+rVV10": 0.85, "optB88-vdW": 0.85, "BEEF-vdW": 0.86}, "tilt_of_each_tail_degrees": [43, 42], "thickness_Å": 13.5, "gauche_bonds_within_the_cell's_tails": 0, "each_molecule's_bonds_to_the_face_Å": ["C–Ge 1.95", "C–Ge 1.95"], "packings_relaxed_with_the_potential": 80, "DFT's_other_packings_above_it_eV_per_molecule": [0.03, 0.05]}], "structure_of_one_layer": {"molecules_per_nm²": 3.13, "cell_Å": [[5.657, -5.657, 0.0], [5.657, 5.657, 0.0], [0.0, 0.0, 48.0]], "atoms_Å": ["Ge 2.83 0.00 1.94 held", "H 1.98 -0.85 1.01 held", "H 3.68 0.85 1.01 held", "Ge 8.49 0.00 1.94 held", "H 7.64 -0.85 1.00 held", "H 9.33 0.85 1.00 held", "Ge 4.24 -1.41 3.35 held", "Ge 4.24 4.24 3.35 held", "Ge 5.68 -0.02 4.80", "Ge 5.63 -5.64 4.79", "Ge 7.07 -1.41 6.32", "Ge 1.41 -1.42 6.15", "Ge 8.49 0.00 7.82", "Ge 2.82 -0.01 7.55", "Ge 4.33 4.18 9.17", "Ge 4.15 -1.34 9.13", "Ge 0.54 -0.50 10.45", "H 5.79 5.55 11.91", "Ge 5.15 0.51 10.41", "H 5.55 0.06 11.85", "Ge 5.66 2.83 1.94 held", "H 4.81 1.98 1.01 held", "H 6.51 3.68 1.01 held", "Ge 5.66 -2.83 1.94 held", "H 4.81 -3.67 1.00 held", "H 6.50 -1.98 1.00 held", "Ge 7.07 1.41 3.35 held", "Ge 1.41 1.41 3.35 held", "Ge 2.85 -2.85 4.79", "Ge 8.47 -2.81 4.80", "Ge 4.25 -4.25 6.32", "Ge 4.24 1.42 6.17", "Ge 5.66 -2.83 7.81", "Ge 5.65 2.84 7.57", "Ge 1.51 1.35 9.13", "Ge 7.01 1.51 9.15", "Ge 3.38 2.29 10.46", "Ge 7.96 3.37 10.48", "C 2.72 2.55 12.28", "C 3.05 1.73 13.29", "C 2.40 1.73 14.63", "C 1.84 0.33 14.97", "C 1.05 0.40 16.26", "F -0.06 1.21 16.07", "F 1.82 0.97 17.24", "C 0.54 -0.97 16.79", "F -0.34 -1.49 15.86", "F 1.61 -1.83 16.87", "C -0.16 -0.91 18.20", "F 0.77 -0.46 19.10", "F -1.18 -0.00 18.12", "C -0.73 -2.26 18.75", "F -1.67 -2.72 17.87", "F 0.29 -3.16 18.82", "C -1.39 -2.13 20.17", "F -0.44 -1.68 21.04", "F -2.41 -1.23 20.10", "C -1.97 -3.47 20.75", "F -2.91 -3.95 19.90", "F -0.95 -4.37 20.86", "C -2.63 -3.32 22.17", "F -1.72 -2.82 23.05", "F -3.69 -2.47 22.09", "C -3.16 -4.66 22.78", "F -4.09 -5.23 21.98", "F -3.73 -4.38 23.98", "F -2.15 -5.54 22.99", "H 1.92 3.29 12.42", "H 3.83 0.97 13.13", "H 1.59 2.47 14.66", "H 3.13 2.01 15.41", "H 1.17 -0.03 14.17", "H 2.66 -0.40 15.09", "C 8.35 2.87 12.32", "C 8.29 1.60 12.76", "C 8.42 1.17 14.19", "C 7.06 0.65 14.70", "C 7.20 0.03 16.07", "F 7.70 0.94 16.97", "F 8.09 -1.03 16.02", "C 5.85 -0.53 16.65", "F 4.95 0.50 16.68", "F 5.38 -1.47 15.76", "C 5.94 -1.18 18.08", "F 6.85 -2.20 18.02", "F 6.40 -0.23 18.94", "C 4.59 -1.76 18.64", "F 3.69 -0.74 18.73", "F 4.12 -2.69 17.77", "C 4.74 -2.43 20.06", "F 5.62 -3.46 19.96", "F 5.24 -1.50 20.93", "C 3.40 -2.99 20.67", "F 2.52 -1.95 20.83", "F 2.87 -3.89 19.80", "C 3.57 -3.69 22.06", "F 4.37 -4.78 21.91", "F 4.15 -2.83 22.95", "C 2.23 -4.20 22.71", "F 1.41 -3.16 22.99", "F 2.54 -4.83 23.87", "F 1.60 -5.07 21.90", "H 8.56 3.67 13.04", "H 8.08 0.79 12.04", "H 8.77 2.00 14.82", "H 9.16 0.35 14.27", "H 6.33 1.48 14.76", "H 6.65 -0.11 14.02"]}, "run_times": ["rev-vdW-DF2 relaxation of a molecule in VASP, with the learned potential PET-MAD-S choosing the steps (34 atoms): 715 s on 32 vCPUs (AMD EPYC).", "single points of a molecule in VASP, in rev-vdW-DF2, optB88-vdW, BEEF-vdW (34 atoms): 3,075 s on 32 vCPUs (AMD EPYC).", "single points of a molecule in VASP, in r²SCAN+rVV10 (34 atoms): 609 s on 32 vCPUs (AMD EPYC).", "single points of a molecule in VASP, in rev-vdW-DF2, optB88-vdW (34 atoms): 1,267 s on 32 vCPUs (AMD EPYC).", "search over packings with the learned potential PET-MAD-S and D3 (108 atoms): 1,125 s on 32 vCPUs (AMD EPYC).", "rev-vdW-DF2 relaxation in VASP, with the learned potential PET-MAD-S choosing the steps, 3 runs (108 atoms): 996 to 2,350 s each on 32 vCPUs (AMD EPYC, Intel Xeon).", "rev-vdW-DF2 relaxation in VASP, with the learned potential PET-MAD-S choosing the steps, 2 runs (40 atoms): 735 to 1,975 s each on 16 vCPUs (AMD EPYC).", "single points in VASP, in rev-vdW-DF2, optB88-vdW, BEEF-vdW (108 atoms): 1,491 s on 32 vCPUs (AMD EPYC).", "single points in VASP, in r²SCAN+rVV10, 2 runs (40 to 108 atoms): 872 to 1,493 s each on 32 vCPUs (AMD EPYC).", "single points in VASP, in rev-vdW-DF2, with spin (108 atoms): 901 s on 32 vCPUs (AMD EPYC).", "single points in VASP, in rev-vdW-DF2, optB88-vdW, BEEF-vdW (40 atoms): 3,108 s on 16 vCPUs (AMD EPYC)."]}